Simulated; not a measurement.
{"what": "One Ar atom of 50 eV hits β-Si₃N₄(0001) with 6.0 NH₂ and 6.0 NH per nm², after 4.0 exchanges per nm² of NH₂ for F, along the normal, as an ion from a plasma would", "aimed_at": "point 1 of an evenly scattered sequence", "series": "Other records change one of the energy, the projectile, the angle, the aim and the surface.", "method": "Born–Oppenheimer dynamics on r²SCAN forces from plane-wave PAW DFT in VASP, at a cutoff of 400 eV, with the PAW files Si_GW, N_GW_new, H_GW, F_GW_new and Ar_GW, the Γ point, Gaussian smearing of 0.08 eV and no dipole correction. Our script moved the atoms by velocity Verlet, with a varying time step. The slab was relaxed in r²SCAN, to forces of 0.03 eV/Å, and starts at rest, with no thermal or zero-point motion. The Ar arrives as a neutral atom with 50 eV far from the surface, and stands for an ion that has been neutralised on its way in. The atoms at the slab's back are on weak springs, with friction and a mass of at least 16 daltons, so that they take up the shock as a deep solid would. Atoms over 4.9 Å to the side of the first contact have a weaker friction, which takes up what would have spread sideways, unless the projectile has touched them or they're off their sites. Spin-polarised states are tried as atoms come loose. They're also tried every 70 steps while a bond is broken. From 157 fs on, up to 32 more trials come every four steps while a recoil of B, C, N, O, S, Se, Mo or W that has been torn from its bonds has no moment, or has come back with a high spin (when a lower one is tried), and up to 20 of them every ten steps while a bond is broken and there's no spin. A torn recoil counts as loose. If a trial's state is lower, and the atom or group that gains the moment is loose, that gets the difference back as motion, having been pulled back by too high a state. Otherwise the difference is lost. Whatever comes clear of the slab is taken out of the cell, and its energy is corrected for the rest of its way by calculating it and the slab apart. The run ends 60 fs after the last atom had 1 eV or was on its way out, or at a limit of time or steps. It goes on for up to 510 fs after the hardest collision while a halogen, or a projectile heavier than He, is driven in and most of the energy is potential, since it may then rebound. If a bond has changed, an atom other than H is over 2 Å from its place, or the slab has gained or lost an atom, it's then relaxed with its back held, which is a sudden quench.", "surface": "The slab was cut from the bulk crystal, with five atomic planes. Its lowest layers are held at the bulk's places, and their cut bonds are capped with H. Its top was annealed with the learned potential PET-MAD-S 1.6, and r²SCAN+rVV10 then chose among several forms. The crystal's own narrow channels run straight through the slab, to its held back. The modified layer is the lowest of 7,207 structures that a search on learned potentials tried, of which r²SCAN+rVV10 in our DFT code relaxed and ranked the best. It needn't be the form that a plasma leaves. The cell is Si₄₅N₆₃F₆H₃₃, over 150 Å², and 9.3 Å thick. Here only 60 atoms count as its back, and the rest are free. Before the impact, as judged by distance, 6 of the cell's 6 F atoms are already bonded to the host (as 6 SiF).", "known_errors": "This is one trajectory, and no yield or mean. The first collision changes smoothly with the aim and the energy, but what leaves and what damage stays can change wholly with a shift of a few tenths of an Å, as a real surface's vibrations would bring. The surface is undamaged, where one under a plasma is soon disordered. The electrons stay in their ground state, so an ion's neutralisation energy and any heating of the electrons are left out. Along the part of its path that lies no more than 1 Å outside the slab, Lindhard and Scharff's formula puts the projectile's loss to them at 2.5 eV (5% of its energy), which is only a rough guide for so slow an atom, and ignores the slab's gap, which should lessen it. The usual cells' sizes and frictions were tested with the learned potential NEP89 and a ZBL repulsion, on 780 impacts of Ar at 25 to 75 eV on 13 surfaces, against cells of about 800 to 1,500 atoms, which for the amorphous ones were wider but no deeper. The projectile's fate was the same in 97%, and the energy that it kept differed by a mean 0.4% of the impact's. Where either cell lost an atom off its top, both lost as many in about 70%. The counts of broken bonds differed by 28% of their mean. This sort of impact hasn't been checked against measurements.", "doubts": ["Some of these results are doubtful; see the notes after them."], "depths": "Depths count down from the host's top, which is the highest atom of its own elements in the slab at rest, outside any loose molecule, and are negative above that. Bonds are judged by distance.", "first_atoms_near_the_line_of_flight_in_r²SCAN": [{"atom": "F", "depth_Å": 0.18, "off_the_line_by_Å": 1.43, "bonded_to": "1 Si", "its_shortest_bond_Å": 1.61, "Bader_charge_e": -0.86}, {"atom": "H", "depth_Å": 0.8, "off_the_line_by_Å": 1.64, "bonded_to": "1 N", "its_shortest_bond_Å": 1.03, "Bader_charge_e": 0.49}, {"atom": "Si", "depth_Å": 1.48, "off_the_line_by_Å": 0.91, "bonded_to": "3 N and 1 F", "its_shortest_bond_Å": 1.61, "Bader_charge_e": 3.13}, {"atom": "N", "depth_Å": 1.49, "off_the_line_by_Å": 0.96, "bonded_to": "2 Si and 1 H", "its_shortest_bond_Å": 1.03, "Bader_charge_e": -2.03}], "outcome_in_r²SCAN": "The Ar hasn't left by the end, when it's 0.5 Å beneath the host's top, with 1.9 eV of kinetic energy. Once relaxed it lies 1.7 Å above the host's top, 3.20 Å from the nearest H. Nothing leaves within 316 fs. Once relaxed, atoms of the slab that have moved by over 1 Å: 2 Si, 4 N, 2 F and 6 H (the deepest began 2.9 Å beneath the host's top), of which 3 took a like atom's place (1 with no change of bonds, as when a group turns). The furthest move is 4.11 Å. Bonds between its remaining atoms that are broken: 5 Si–N, 2 N–H and 1 Si–F. New ones: 5 Si–N, 1 N–H and 1 F–H (1.03 to 1.96 Å). Still in the cell, but no longer within a bond's length of the slab: HF.", "the_trajectory_in_r²SCAN": {"fs": 316, "steps": 400, "the_projectile's_greatest_depth_Å": 2.83, "its_closest_approaches_Å": {"F": 1.72, "H": 1.77, "N": 1.57, "Si": 1.59}, "falls_to_a_lower_electronic_state": ["0.14 eV at 70 fs"], "greatest_kinetic_energy_of_one_of_the_slab's_atoms_eV": {"Si": {"in_the_trajectory": 6.83, "from_a_head-on_collision_of_two_free_atoms": 48.48}, "N": {"in_the_trajectory": 8.92, "from_a_head-on_collision_of_two_free_atoms": 38.44}, "H": {"in_the_trajectory": 1.83, "from_a_head-on_collision_of_two_free_atoms": 4.8}, "F": {"in_the_trajectory": 6.05, "from_a_head-on_collision_of_two_free_atoms": 43.68}}, "where_the_energy_is_at_the_end_eV": {"the_motion_of_all_that_left": 0.0, "the_motion_of_all_that_stayed": 12.27, "potential_energy": 18.79, "taken_up_by_friction": 19.52, "lost_in_changes_of_electronic_state": 0.14, "lost_by_the_total's_error": -0.72}, "some_steps": {"columns": ["fs", "the projectile's depth, Å", "its kinetic energy, eV", "its nearest atom, Å", "the slab's kinetic energy, eV", "the potential energy, eV"], "rows": [[0.8, -2.7, 50.03, "F 3.22", 0.0, -0.03], [5.0, -2.05, 49.9, "F 2.65", 0.0, 0.09], [9.2, -1.4, 48.83, "F 2.15", 0.02, 1.12], [13.4, -0.76, 44.39, "F 1.79", 0.47, 5.09], [17.8, -0.15, 35.78, "F 1.75", 3.43, 10.72], [23.7, 0.49, 16.15, "N 1.57", 13.23, 20.59], [33.7, 0.99, 6.17, "N 2.01", 26.57, 17.19], [74.9, 1.94, 1.97, "Si 2.24", 9.73, 35.98], [164.5, 2.83, 0.44, "Si 2.55", 12.67, 27.2], [238.1, 2.22, 0.92, "N 2.56", 11.44, 23.18], [312.4, 0.61, 1.92, "H 2.28", 9.69, 19.69]]}}, "the_hardest_collision": {"about": "The step with the greatest force on the projectile, before anything had left. Its potential energy counts from the slab at rest and the projectile far away, and is a single point in each method on r²SCAN's structures.", "fs": 23.7, "depth_Å": 0.49, "nearest_atom": "N", "distance_Å": 1.57, "r²SCAN_force_eV_per_Å": 42.7, "the_projectile's_kinetic_energy_eV": 16.15, "potential_energy_eV": {"r²SCAN": 20.6, "r²SCAN+rVV10": 20.41, "PBEsol": 19.72, "RPBE": 21.25}, "the_methods'_spread": "1.53 eV, which is 3% of the impact's energy"}, "afterwards": {"about": "The slab was relaxed in r²SCAN to forces of 0.06 eV/Å, which can leave a few tenths of an eV of strain. The lasting energy is that of this slab over the untouched slab's and the free projectile's. The other methods' are single points on r²SCAN's structures.", "lasting_energy_eV (negative is downhill)": {"r²SCAN": 10.37, "r²SCAN+rVV10": 10.33, "PBEsol": 9.55, "RPBE": 9.12}, "methods_on_its_sign": "they agree", "starting_places_with_no_like_atom_within_1_Å": "2 Si, 2 N, 2 F and 5 H", "the_projectile's_place": "-1.30 -0.69 1.71", "the_furthest_moves_of_over_1_Å": ["H from 1.58 0.45 -0.80 to 4.07 -2.77 -1.37", "F from -1.10 -0.92 -0.18 to -3.82 -2.27 0.06", "H from 3.37 -4.08 -0.65 to 1.07 -5.07 0.67", "N from 0.82 0.49 -1.49 to 2.66 -1.03 -2.97", "N from 3.30 -3.57 -1.52 to 1.06 -4.48 -0.15", "N from 3.08 -1.23 -2.90 to 3.37 -3.51 -1.46", "H from 3.98 -0.98 0.21 to 3.85 -3.22 1.35", "F from 0.71 -4.62 -0.17 to -1.03 -5.91 -0.74", "N from 3.00 -1.13 0.00 to 3.00 -2.72 1.11", "H from 0.80 3.56 0.83 to -0.02 2.07 0.25"]}, "starting_structure": {"about": "36 atoms at and beneath the first contact, relaxed in r²SCAN. All places are in Cartesian Å, with x and y from the aim, and z from the host's top. The line of flight crosses x = y = 0 at z = 2.82.", "cell": [[-6.579, 11.395, 0.0], [-6.579, -11.395, 0.0], [0.0, 0.0, 23.3]], "r²SCAN_gap_on_these_k-points_eV": 4.67, "atoms": ["H 2.48 -1.41 0.83", "H 0.80 3.56 0.83", "H 0.42 2.04 0.21", "H 3.98 -0.98 0.21", "N 0.79 2.97 0.00", "N 3.00 -1.13 0.00", "F -3.55 2.60 -0.17", "F -1.10 -0.92 -0.18", "H -3.28 -0.27 -0.64", "H -1.91 -3.42 -0.64", "H -1.96 4.12 -0.65", "H 1.58 0.45 -0.80", "H 2.87 3.40 -0.80", "N 0.89 -2.24 -1.31", "Si 0.22 3.75 -1.42", "Si 2.61 -2.02 -1.42", "Si -0.15 -0.90 -1.48", "Si 0.24 -3.82 -1.47", "Si -4.02 1.79 -1.47", "N 0.82 0.49 -1.49", "N -3.28 0.26 -1.51", "N -1.45 -3.69 -1.51", "N -1.48 3.92 -1.52", "N 3.07 1.56 -2.77", "N -3.50 -2.24 -2.77", "Si 1.35 1.36 -2.88", "Si -2.82 -0.65 -2.88", "Si 4.10 0.16 -2.88", "N 0.66 2.94 -2.89", "N 3.08 -1.23 -2.90", "N -1.10 -0.85 -2.91", "N 0.88 -2.24 -4.34", "N -3.27 0.17 -4.35", "N 0.86 0.56 -4.35", "Si 2.60 -2.04 -4.35", "Si -0.15 -0.85 -4.36"]}, "notes_on_the_results": {"doubts": ["The run reached its limit of steps at 316 fs, while an atom was still fast or loose or might rebound, so more might yet have happened."]}, "run_times": ["r²SCAN relaxation in VASP (147 atoms): 675 s on 32 vCPUs (AMD EPYC).", "single points of a free atom or molecule in VASP, in several spin states (r²SCAN) (1 atoms): 32 s on 16 vCPUs (AMD EPYC).", "a leg of a r²SCAN trajectory in VASP, 7 runs (148 atoms): 4,415 to 7,417 s each on 32 vCPUs (AMD EPYC, Intel Xeon).", "single points in VASP (r²SCAN, r²SCAN+rVV10, PBEsol, RPBE), 3 runs (147 to 148 atoms): 163 to 295 s each on 32 vCPUs (AMD EPYC, Intel Xeon).", "single points of a free atom or molecule in VASP, in several spin states (r²SCAN, r²SCAN+rVV10, PBEsol, RPBE) (1 atoms): 54 s on 16 vCPUs (AMD EPYC).", "r²SCAN relaxation in VASP, after an impact (148 atoms): 2,305 s on 32 vCPUs (AMD EPYC).", "r²SCAN single point in VASP, with Bader's charges by critic2 (147 atoms): 361 s on 32 vCPUs (AMD EPYC)."]}